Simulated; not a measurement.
{"solid": "Co2B", "about": "A crystal that was tested as a rival to conductors in their atomic layer deposition. It may be unstable, or no solid at these temperatures. It was relaxed from a database's structure, with no shaking. No other forms were searched, so this needn't be the lowest or the usual one.", "method": "Plane-wave PAW DFT, with no Hubbard U or spin–orbit coupling. rev-vdW-DF2 made the structures, and the other functionals are single points on those. Each energy had a search for lower electronic states, and is extrapolated to no smearing. optB88-vdW is close kin to rev-vdW-DF2, so their agreement shows little, and RPBE has no dispersion, which leaves layered and molecular crystals strained or unbound. Every functional's thermal terms come from rev-vdW-DF2's harmonic phonons (by phonopy), at a fixed volume, with no electronic, magnetic or configurational entropy. Melting, sublimation and other changes of phase are ignored.", "lab_check": "This sort of solid hasn't been checked against measurements here.", "formation_in_eV_an_atom": {"from": "solid Co and α-boron", "static_energy": {"rev-vdW-DF2": -0.242, "r²SCAN+rVV10": -0.216, "optB88-vdW": -0.197, "RPBE": -0.222}, "agreement_on_that": "The methods agree on the sign, and range over 0.04 eV an atom, or 21% of their mean.", "enthalpy_at_298_K": {"rev-vdW-DF2": -0.253, "r²SCAN+rVV10": -0.227, "optB88-vdW": -0.208, "RPBE": -0.234}, "free_energy_at_200_°C": {"rev-vdW-DF2": -0.261, "r²SCAN+rVV10": -0.235, "optB88-vdW": -0.216, "RPBE": -0.242}, "free_energy_at_300_°C": {"rev-vdW-DF2": -0.263, "r²SCAN+rVV10": -0.238, "optB88-vdW": -0.219, "RPBE": -0.244}, "free_energy_at_400_°C": {"rev-vdW-DF2": -0.266, "r²SCAN+rVV10": -0.24, "optB88-vdW": -0.221, "RPBE": -0.247}}, "in_rev-vdW-DF2": {"space_group": "I4/mcm (140)", "volume_in_Å³_an_atom": 8.58, "shortest_distances_in_Å": {"B–B": 2.117, "B–Co": 2.119, "Co–Co": 2.336}, "structure": {"cell": {"a_Å": 4.079, "b_Å": 4.079, "c_Å": 4.079, "alpha": 105.617, "beta": 105.617, "gamma": 117.489}, "fractional_positions": "Co 0.6675 0.1675 0.8349; Co 0.3325 0.8325 0.1651; Co 0.8325 0.6675 0.5000; Co 0.1675 0.3325 0.5000; B 0.7500 0.7500 0.0000; B 0.2500 0.2500 0.0000"}, "phonons": {"atoms_in_the_supercell": 48, "highest_in_cm⁻¹_with_no_LO–TO_splitting": 526, "zero_point_energy_in_eV_an_atom": 0.055, "entropy_at_298_K_in_J/K_a_mole_of_formula_units": 64.1}}, "moments_in_μB": {"rev-vdW-DF2": {"largest_on_an_atom": 0.98, "net_a_formula_unit": 1.92}, "r²SCAN+rVV10": {"largest_on_an_atom": 1.37, "net_a_formula_unit": 2.69}, "optB88-vdW": {"largest_on_an_atom": 0.97, "net_a_formula_unit": 1.9}, "RPBE": {"largest_on_an_atom": 1.06, "net_a_formula_unit": 2.09}}, "doubts": ["Only collinear magnetic orders that fit this cell were searched."], "run_times": ["rev-vdW-DF2 relaxation of a crystal (6 atoms): 16 s on 16 vCPUs (AMD EPYC).", "rev-vdW-DF2 single point, with a search for lower electronic states (6 atoms): 26 s on 16 vCPUs (AMD EPYC).", "r²SCAN+rVV10 single point, with a search for lower electronic states (6 atoms): 17 s on 16 vCPUs (AMD EPYC).", "optB88-vdW single point, with a search for lower electronic states (6 atoms): 19 s on 16 vCPUs (AMD EPYC).", "RPBE single point, with a search for lower electronic states (6 atoms): 12 s on 16 vCPUs (AMD EPYC).", "rev-vdW-DF2 forces for phonopy's finite displacements, in the DFT code (48 atoms): 100 s on 16 vCPUs (AMD EPYC)."]}